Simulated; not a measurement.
{"material": "amorphous Si₉₃Y₇ oxynitride with 23% N", "family": "silicate, aluminate and oxynitride glasses", "design": {"Al": 0, "Mg": 0, "Sr": 0, "La": 0, "Y": 7, "Sc": 0, "Ta": 0, "Ti": 0, "nitrogen": 23}, "nominal_atomic_percent": {"Si": 33.67, "Y": 2.53, "O": 49.12, "N": 14.67}, "method": "One small cell of this glass, which a learned potential quenched from the melt. r²SCAN in the DFT code relaxed the atoms without spin, in a cell whose volume the potential had set, and HSE06 was run on the result. A gap lies between a cell's highest filled and lowest empty levels at Γ, so tail and defect states count. The formation energy is from the elements' crystals and O₂ and N₂ molecules, with no correction. The quench is many orders of magnitude faster than any real melt's, and the glass has no hydrogen or pores, so a deposited film may be denser or lighter. This composition may crystallise, unmix or lose nitrogen when it is really melted.", "check_against_measurements": "None of these values has been checked against measurements.", "atoms_in_the_cell": {"N": 12, "O": 41, "Si": 28, "Y": 2}, "shows_crystalline_order": false, "formation_energy_ev_per_atom": -2.417, "r2scan_gap_ev": 3.801, "hse06_gap_ev": 4.755, "relaxation": {"converged": true, "steps": 6, "energy_change_ev": -0.148, "largest_force_left_ev_per_angstrom": 0.063}, "structure_from_the_learned_potential": {"cubic_cell_side_angstrom": 10.411, "positions_angstrom": {"N": [[10.198, 2.674, 6.092], [6.306, 3.556, 8.124], [9.662, 4.621, 8.199], [8.842, 2.447, 8.907], [4.992, 4.109, 1.245], [5.668, 9.579, 2.291], [3.614, 3.552, 9.062], [9.684, 6.643, 6.227], [1.649, 6.7, 4.271], [7.525, 4.549, 10.344], [5.147, 5.748, 9.317], [0.892, 1.59, 3.529]], "O": [[2.286, 3.294, 4.834], [9.952, 7.162, 8.948], [6.828, 6.308, 5.669], [3.337, 7.976, 9.104], [0.936, 0.165, 1.584], [0.302, 4.603, 3.579], [6.81, 0.756, 8.101], [7.616, 6.198, 8.189], [2.854, 1.025, 8.856], [1.033, 2.735, 8.627], [1.42, 5.116, 6.023], [10.157, 4.239, 0.497], [4.605, 4.622, 6.43], [5.002, 2.909, 3.613], [7.269, 3.012, 2.305], [4.719, 7.279, 5.849], [2.077, 2.474, 0.711], [6.785, 8.896, 4.854], [2.815, 4.637, 2.889], [3.116, 5.876, 0.298], [7.327, 3.56, 4.838], [6.52, 2.094, 10.356], [5.021, 5.437, 3.871], [6.816, 1.037, 4.092], [1.883, 7.571, 6.882], [1.081, 9.287, 8.61], [2.902, 8.548, 2.577], [9.742, 9.108, 0.206], [5.123, 7.701, 0.689], [3.416, 9.684, 7.19], [0.221, 7.613, 2.139], [4.313, 1.982, 6.954], [4.458, 10.078, 4.321], [8.805, 9.452, 8.246], [7.79, 7.972, 1.558], [3.376, 0.766, 2.176], [6.748, 9.356, 10.001], [0.864, 9.315, 4.046], [6.467, 8.614, 7.426], [9.181, 9.846, 2.705], [1.957, 1.093, 6.169]], "Si": [[0.959, 6.688, 5.912], [10.091, 2.986, 7.751], [6.67, 5.099, 8.92], [5.25, 5.751, 5.452], [6.588, 3.427, 0.9], [3.985, 9.787, 2.767], [1.498, 8.032, 3.286], [2.357, 2.432, 9.462], [9.3, 8.591, 1.646], [6.62, 2.619, 3.768], [4.216, 7.006, 9.995], [3.152, 0.864, 7.233], [2.427, 8.637, 7.933], [6.26, 7.874, 6.009], [4.173, 4.636, 10.235], [10.028, 8.785, 9.077], [0.224, 0.078, 3.091], [6.376, 8.678, 1.026], [9.083, 3.995, 9.757], [1.179, 2.158, 5.204], [1.773, 4.809, 4.382], [6.076, 10.025, 3.927], [4.67, 3.443, 7.59], [7.198, 9.628, 8.458], [7.15, 2.176, 8.816], [9.245, 6.218, 7.811], [1.902, 1.419, 1.989], [4.434, 4.258, 2.899]], "Y": [[1.059, 5.356, 1.613], [9.143, 4.545, 5.211]]}}, "structure_relaxed_by_dft": {"cubic_cell_side_angstrom": 10.411, "positions_angstrom": {"N": [[10.208, 2.734, 6.078], [6.329, 3.543, 8.131], [9.628, 4.605, 8.233], [8.867, 2.395, 8.948], [5.002, 4.103, 1.245], [5.648, 9.586, 2.281], [3.623, 3.542, 9.064], [9.734, 6.609, 6.263], [1.653, 6.719, 4.277], [7.538, 4.513, 10.354], [5.173, 5.732, 9.307], [0.894, 1.586, 3.528]], "O": [[2.3, 3.29, 4.78], [9.98, 7.164, 8.983], [6.836, 6.295, 5.671], [3.348, 7.982, 9.104], [0.946, 0.148, 1.587], [0.303, 4.617, 3.571], [6.811, 0.749, 8.089], [7.643, 6.221, 8.212], [2.838, 1.022, 8.858], [1.045, 2.75, 8.613], [1.481, 5.112, 6.005], [10.174, 4.224, 0.511], [4.613, 4.624, 6.44], [4.968, 2.907, 3.601], [7.248, 2.988, 2.324], [4.722, 7.269, 5.843], [2.071, 2.462, 0.709], [6.756, 8.879, 4.832], [2.819, 4.673, 2.877], [3.136, 5.868, 0.273], [7.272, 3.548, 4.856], [6.53, 2.067, 10.368], [5.022, 5.443, 3.879], [6.778, 1.025, 4.101], [1.904, 7.564, 6.899], [1.083, 9.293, 8.612], [2.869, 8.568, 2.565], [9.715, 9.134, 0.192], [5.135, 7.692, 0.679], [3.402, 9.703, 7.183], [0.207, 7.645, 2.138], [4.301, 1.99, 6.947], [4.428, 10.065, 4.306], [8.812, 9.437, 8.222], [7.785, 7.997, 1.567], [3.372, 0.784, 2.184], [6.766, 9.341, 9.98], [0.852, 9.346, 4.059], [6.468, 8.602, 7.413], [9.171, 9.872, 2.7], [1.933, 1.118, 6.18]], "Si": [[0.99, 6.667, 5.931], [10.092, 2.984, 7.75], [6.712, 5.091, 8.924], [5.258, 5.744, 5.457], [6.592, 3.397, 0.91], [3.962, 9.79, 2.752], [1.486, 8.061, 3.317], [2.354, 2.434, 9.464], [9.289, 8.628, 1.637], [6.575, 2.609, 3.788], [4.234, 6.993, 9.971], [3.129, 0.885, 7.237], [2.43, 8.648, 7.937], [6.259, 7.859, 5.995], [4.195, 4.626, 10.227], [10.027, 8.784, 9.068], [0.219, 0.089, 3.079], [6.372, 8.694, 1.014], [9.087, 3.954, 9.776], [1.182, 2.188, 5.196], [1.781, 4.819, 4.377], [6.04, 10.017, 3.931], [4.695, 3.437, 7.59], [7.21, 9.627, 8.436], [7.171, 2.152, 8.838], [9.28, 6.213, 7.836], [1.893, 1.411, 1.984], [4.431, 4.27, 2.895]], "Y": [[1.009, 5.389, 1.613], [9.107, 4.556, 5.179]]}}, "run_times": ["a learned potential's quench at 7 K/ps in LAMMPS, 4 melts to a run, 4 runs (398 to 401 atoms): 3,769 to 5,659 s each on 4 vCPUs (AMD EPYC).", "a learned potential's quench of 6 small cells in LAMMPS (80 atoms): 192 s on 4 vCPUs (AMD EPYC).", "r²SCAN relaxation, 6 runs (80 to 83 atoms): 18 to 66 s each on 16 vCPUs (AMD EPYC, Intel Xeon).", "r²SCAN single point, 6 runs (80 to 83 atoms): 9 to 16 s each on 16 vCPUs (Intel Xeon).", "HSE06 single point, 6 runs (80 to 83 atoms): 23 to 30 s each on 16 vCPUs (Intel Xeon)."]}